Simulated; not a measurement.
{"formula": "CaP2N4", "space_group": "Cc", "property": "lattice thermal conductivity", "of": {"temperature_K": 600}, "method": {"name": "the phonons' Boltzmann equation with three-phonon, four-phonon and isotope scattering, and wave-like tunnelling between branches, on forces from r²SCAN", "program": "The DFT code, phono3py 4.13 and FourPhonon 1.3, with our own scripts for the force constants", "known_error": "In our test of r²SCAN near 300 K on 44 crystals that are bonded in three dimensions, it lay typically 13% above single crystals' measured values and 50% above polycrystals', and one in ten was off by a factor of 2."}, "notes": ["The crystal is taken as perfectly ordered, and any mixing of its elements on one kind of site, as in a solid solution, would usually lower the conductivity, and greatly if their masses differ widely.", "The conductivity is a mean over directions, for the perfect lattice as it is at 0 K, whether or not that survives to this temperature.", "The force constants were fitted to the forces in 142 randomly displaced supercells, with Born charges found by perturbation theory with r²SCAN.", "The strongest bonds set the cubic forces' share, which says little of a loosely held atom.", "The carriers' medians are weighted by the heat that each mode carries, and that of the free path needn't be the product of the other two. These medians follow whichever modes still carry the heat, so more scattering can raise them.", "Branches are counted from the lowest at each wavevector.", "The phonons' mesh has 630 wavevectors, and a listed mode's share of the heat is that of all its equivalent wavevectors together. The modes nearest Γ also stand for the longer waves that the mesh misses, so their shares, and those of the lowest frequencies, depend on the mesh.", "Tunnelling between branches is in the conductivity, and is left out of the shares of the heat and of the medians.", "An element's sites are numbered in the order in which the structure lists them.", "Wavevectors q are in the reciprocal axes of the conventional cell.", "The remaining notes are on the crystal's structure and ground state.", "The gap in r²SCAN is typically 20 to 30% too narrow, by our tests."], "caution": "The crystal's structure or ground state is in some doubt; see the notes after the results.", "structure": {"cell": {"a": 6.896, "b": 11.502, "c": 5.325, "beta": 129.46}, "sites": [["Ca", "4a", 0, 0.1299, 0], ["P", "4a", 0.0099, 0.4793, 0.1313], ["P", "4a", 0.3095, 0.1853, 0.7864], ["N", "4a", 0.0294, 0.2367, 0.591], ["N", "4a", 0.1848, 0.492, 0.0233], ["N", "4a", 0.2685, 0.0626, 0.9044], ["N", "4a", 0.3978, 0.1561, 0.5649]], "relaxed_in": "r²SCAN", "starting_structure": "a guess, made by putting other elements into another crystal's structure, and relaxing or resizing it with learned potentials"}, "values": {"conductivity_W_per_m_K": 3.9, "conductivity_by_axis_W_per_m_K": {"a": 3.6, "b": 3.1, "c": 4.7}, "principal_conductivities_W_per_m_K": [3.1, 3.5, 5.1], "isotopically_pure_conductivity_W_per_m_K": 3.9, "conductivity_in_100_nm_grains_W_per_m_K": 3.4, "conductivity_by_axis_within_one_100_nm_grain_W_per_m_K": {"a": 3.0, "b": 2.8, "c": 3.9}, "frequency_below_which_heat_is_carried_in_100_nm_grains_cm-1": {"50%": 137, "90%": 695}, "percent_of_heat_by_the_lowest_three_branches_in_100_nm_grains": 50, "lattice_thermal_diffusivity_mm2_per_s": 1.3, "isochoric_heat_capacity_MJ_per_m3_K": 2.98, "heat_carriers": {"median_free_path_nm": 7.2, "median_speed_km_per_s": 3.7, "median_lifetime_ps": 2.0, "percent_of_heat_capacity_that_carries_half_the_heat": 1.2}, "frequency_below_which_heat_is_carried_cm-1": {"50%": 100, "90%": 619}, "percent_of_heat_by_frequency_cm-1": {"0 to 100": 49, "100 to 200": 18, "200 to 300": 8, "300 to 400": 5, "400 to 500": 5, "500 to 600": 3, "600 to 700": 3, "700 to 800": 1, "800 to 900": 1, "900 to 1000": 2, "over 1000": 3}, "percent_of_heat_by_branch": {"1": 18, "2": 21, "3": 18, "4": 3, "5": 4, "6": 2, "7 to 42": 34}, "modes_that_carry_the_most_heat": [{"branch": 3, "at": "q = (1/7, 0, −1/9)", "equivalent_wavevectors": 2, "frequency_cm-1": 68, "speed_km_per_s": 8.3, "lifetime_ps": 12, "percent_of_heat": 3.7}, {"branch": 1, "at": "q = (1/7, 0, −1/9)", "equivalent_wavevectors": 2, "frequency_cm-1": 35, "speed_km_per_s": 5.0, "lifetime_ps": 24, "percent_of_heat": 2.7}, {"branch": 3, "at": "q = (1/7, 1/5, −1/9)", "equivalent_wavevectors": 4, "frequency_cm-1": 77, "speed_km_per_s": 8.1, "lifetime_ps": 5.4, "percent_of_heat": 2.6}, {"branch": 3, "at": "q = (0, 0, 1/9)", "equivalent_wavevectors": 2, "frequency_cm-1": 82, "speed_km_per_s": 8.6, "lifetime_ps": 5.4, "percent_of_heat": 2.0}, {"branch": 2, "at": "q = (0, 1/5, 1/9)", "equivalent_wavevectors": 4, "frequency_cm-1": 59, "speed_km_per_s": 5.2, "lifetime_ps": 8.9, "percent_of_heat": 1.9}, {"branch": 2, "at": "q = (0, 0, 1/9)", "equivalent_wavevectors": 2, "frequency_cm-1": 51, "speed_km_per_s": 4.9, "lifetime_ps": 14, "percent_of_heat": 1.8}, {"branch": 2, "at": "q = (0, 1/5, 0)", "equivalent_wavevectors": 2, "frequency_cm-1": 33, "speed_km_per_s": 5.7, "lifetime_ps": 16, "percent_of_heat": 1.7}, {"branch": 3, "at": "q = (0, 1/5, 1/9)", "equivalent_wavevectors": 4, "frequency_cm-1": 95, "speed_km_per_s": 7.8, "lifetime_ps": 3.3, "percent_of_heat": 1.6}], "heat_capacity_weighted_anharmonic_linewidth_percent_of_frequency": 2.4, "cubic_forces_at_classical_thermal_displacements_percent_of_harmonic": 16, "four_phonon_percent_of_heat_carrying_phonons_scattering": 13, "tunnelling_percent_of_conductivity": 16}, "ground_state": {"method": "r²SCAN", "program": "dft", "energy_above_hull_meV_per_atom": 77, "magnetic_order": "none"}, "notes_on_the_results": {"notes": ["The direction of the lowest principal value lies along b.", "The conductivity would be 14% higher without four-phonon scattering, and unchanged in the relaxation-time approximation.", "Our own correction for the longest sound waves, which phono3py's mesh samples poorly, gives 11% of the conductivity.", "The grains' walls are taken to scatter every phonon. The conductivity in grains includes 0.62 W/(m K) of tunnelling, which was calculated again with the walls' scattering added to the modes' widths. The values by axis within one grain include tunnelling.", "Tunnelling isn't calculated again for the mean values without four-phonon scattering and with one isotope of each element, but is held at 0.62 W/(m K).", "By the fitted force constants, the lowest optical mode at Γ is 120 cm⁻¹, with 80% of its kinetic energy on Ca and 10% on P; and the lowest mode of the waves that double the cell, at q = (1/2, 1/2, 0), is 81 cm⁻¹, with 44% of its kinetic energy on Ca, 32% on N (11% on N4 and 10% on N2) and 24% on P (15% on P1). A mode can be low because its atoms are heavy, so these shares needn't show which atom is held most loosely.", "A separate calculation of its harmonic spectrum, by frozen waves, found no imaginary mode at its own wavevectors.", "The remaining notes are on the crystal's structure and ground state.", "The crystal lies 77 meV per atom above another structure of this formula, one from our own calculations in space group Ama2."]}, "run_times": {"this_property": ["Drawing of randomly displaced supercells: 3 s on 4 vCPUs (Intel Xeon).", "r²SCAN single point, 78 runs: from 10 s (42 atoms, 4 k-points) to 24 s (42 atoms, 12 k-points) on 4 vCPUs (AMD EPYC), summing to 23 min.", "r²SCAN single point, 68 runs: from 6 s (56 atoms, 2×2×2 k-mesh) to 13 s (70 atoms, 2×2×2 k-mesh) on 16 vCPUs (AMD EPYC), summing to 10 min.", "r²SCAN DFPT permittivity and Born charges with their ground state (14 atoms, 60 k-points, further k-points of its own for the field's response): 15 s on 16 vCPUs (AMD EPYC).", "phono3py and FourPhonon, phonon Boltzmann transport with three-phonon scattering and randomly sampled four-phonon processes, after a fit of force constants to given forces (14 atoms, 630 three-phonon q-points): 8.1 min on 16 vCPUs (AMD EPYC).", "Together these used 6.4 vCPU-hours."]}}